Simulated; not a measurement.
{"property": "nucleation of a metal on a surface: a small cluster, flat against heaped", "metal": "Nb", "atoms": 6, "substrate": "Ag(111)", "series": ["Nb clusters on Ag(111), by the number of atoms", "Clusters of 6 atoms on Ag(111), by the metal", "Clusters of 6 Nb atoms, by the substrate"], "slab": "The slab was cut from the bulk crystal, and its lowest 32 atoms are held. Its cell has 64 atoms.", "method": "Plane-wave PAW DFT, with a dipole correction, a 3×3 k-mesh and 0.15 eV of Gaussian smearing, from which the energies are extrapolated to none. r²SCAN+rVV10 (cutoff 450 eV) chose the structures. RPBE (420 eV) and PBEsol (420 eV) relaxed those again wherever they give a value, with no wider search. Each of these has its own lattice constant. In the DFT code each final energy had a search for lower electronic states with collinear spins, which doesn't try every magnetic order. There is no spin–orbit, zero-point or thermal term, and no vibrations were calculated. The free atom is in each method's lowest state, which needn't be the real atom's.", "search": "The learned potentials PET-MAD-S v1.6.0 and PET-OMat-S v1.0.0 (with D3) relaxed 200 random, grown and altered starts, and any that split or came within 4.3 Å of its periodic image was dropped. r²SCAN+rVV10 at 450 eV on a 2×2 k-mesh shifted off Γ began to relax 14 of their low structures, and went on with 6, of which 3 had the full settings. A potential also chose some of the relaxations' steps, but every structure here ends on DFT's own forces (at most 0.06 eV/Å, or 0.08 in the other relaxed methods).", "definitions": "A cluster is heaped if an atom sits on top of others, or stands over 1.2 Å above one and clearly further from the slab, so an upright one counts. Any other is called flat, and can be tilted, puckered or even three-dimensional. Either may be a saddle. One under which a bond of the slab has parted counts apart, as reacted. Reactions, alloying and defects weren't searched for. But for their difference, the energies are of the lower of flat and heaped, and a positive binding is a gain.", "known_errors": "This method missed our own marks against measurements. In r²SCAN+rVV10, dimers' binding on metals had a median error of 47% (0.09 eV; always guessing the measured median gives 34%), too strong in 6 of 14, with the right sign in 10 of 11 changes over 0.1 eV. Lone atoms' binding, nearly all on metals, had a median error of 26% (0.53 eV; always guessing the measured median gives 15%), too strong in 21 of 26, with the right sign in 48 of 62 changes over 0.1 eV. Whether the flat cluster of six is the lower gave the observed wetting in 50 of 59 pairs, and wrongly said 'wets' in 9 and 'does not wet' in 0, while guessing that metals alone are wetted gets 50. No nitride, silica or passivated face was among these. A search of twice the effort from another seed, on 25 random pairs of this sort, ended over 0.1 eV lower for 8 of 129 structures and as much higher for 1 (by at most 1.2 eV, or 11% of that one's binding against free atoms). It found 6 forms that the first hadn't, and missed 3. With a denser mesh (and a metal one layer thicker) or a wider sheet, the binding per atom of 12 clusters of four against free atoms moved by at most 0.09 eV (2%). Heaped less flat moved by at most 0.11 eV (10% of its mean size), but for one case whose new search missed the lowest heap, by 2.0 eV.", "doubts": ["Some of these results are doubtful; see the notes after them."], "energies_eV": {"heaped less flat, for the whole cluster (positive if flat is lower)": {"r²SCAN+rVV10": 0.27, "RPBE": 0.04, "PBEsol": 0.41}, "binding per atom, against lone adatoms": {"r²SCAN+rVV10": 2.29, "RPBE": 2.41, "PBEsol": 2.73}, "binding of the last atom, against a lone adatom": {"r²SCAN+rVV10": 2.72, "RPBE": 2.49, "PBEsol": 3.22}, "energy per atom over the bulk metal": {"r²SCAN+rVV10": 1.91, "RPBE": 1.83, "PBEsol": 1.88}, "binding per atom, against free atoms": {"r²SCAN+rVV10": 4.85, "RPBE": 4.55, "PBEsol": 5.82}, "binding against two clusters, of 4 and 2 atoms": {"r²SCAN+rVV10": 2.38, "RPBE": 2.18, "PBEsol": 2.38}, "binding against two clusters, of 3 and 3 atoms": {"r²SCAN+rVV10": 2.84, "RPBE": 2.5, "PBEsol": 2.82}}, "agreement_on_the_sign": {"heaped less flat, for the whole cluster (positive if flat is lower)": "too close to tell, as a value is within 0.05 eV of zero", "binding per atom, against lone adatoms": "all 3 methods agree"}, "structures_in_r²SCAN+rVV10": {"surface_cell_ang": [[11.53, 0.0], [5.77, 9.99]], "flat": {"shape": "planar", "raised_atoms": 0, "distances_between_neighbours_ang": [2.28, 2.28, 2.41, 2.41, 2.5, 2.51, 2.78, 2.79, 2.79], "each_atom's_nearest_in_the_slab_ang": ["Ag 2.88, Ag 3.02, Ag 3.26", "Ag 2.80, Ag 2.89", "Ag 2.77, Ag 2.81, Ag 2.97", "Ag 2.77, Ag 2.83, Ag 2.96", "Ag 2.89, Ag 3.01, Ag 3.29", "Ag 2.80, Ag 2.90, Ag 3.19"], "heights_over_the_clean_slab's_highest_atom_but_H_ang": [2.57, 2.33, 2.2, 2.21, 2.57, 2.33], "largest_move_of_a_slab_atom_but_H_ang": 0.22, "bader_charge_e": 1.75, "atoms'_Hirshfeld_moments_muB": [0.0, 0.0, 0.0, 0.0, 0.0, 0.0], "moment_of_the_cell_muB": 0.0, "work_function_eV": 3.53, "binding_within_the_cluster_lifted_off_and_frozen_eV": 18.82, "binding_of_that_frozen_cluster_to_the_slab_eV": 10.25, "distance_to_its_periodic_image_ang": 6.6, "atoms_from_its_middle_ang": ["Nb -1.34 0.36 0.20", "Nb 0.31 2.22 -0.04", "Nb -2.53 -1.71 -0.17", "Nb 2.53 1.71 -0.16", "Nb 1.34 -0.36 0.20", "Nb -0.31 -2.22 -0.04"], "nearest_slab_atoms_ang": ["Ag 1.47 2.55 -2.57", "Ag -1.46 -2.61 -2.56", "Ag -2.93 0.02 -2.35", "Ag 2.93 -0.06 -2.33", "Ag -0.01 -0.02 -2.33", "Ag -1.50 2.47 -2.28", "Ag 1.50 -2.51 -2.28", "Ag 4.36 2.49 -2.35", "Ag -4.35 -2.55 -2.35"]}, "heaped": {"shape": "three-dimensional", "raised_atoms": 1, "distances_between_neighbours_ang": [2.42, 2.43, 2.43, 2.51, 2.59, 2.59, 2.72, 2.72, 2.9, 2.91, 3.16, 3.17], "each_atom's_nearest_in_the_slab_ang": ["Ag 2.68, Ag 2.91, Ag 2.91", "Ag 2.88, Ag 2.90, Ag 2.96", "Ag 2.87, Ag 2.90, Ag 2.96", "Ag 2.90, Ag 3.10, Ag 3.12", "Ag 2.90, Ag 3.10, Ag 3.12", "Ag 4.45"], "heights_over_the_clean_slab's_highest_atom_but_H_ang": [2.04, 2.31, 2.31, 2.58, 2.58, 4.11], "largest_move_of_a_slab_atom_but_H_ang": 0.31, "bader_charge_e": 1.67, "atoms'_Hirshfeld_moments_muB": [0.1, 0.1, 0.1, 0.8, 0.8, 0.4], "moment_of_the_cell_muB": 2.5, "work_function_eV": 3.49, "binding_within_the_cluster_lifted_off_and_frozen_eV": 19.96, "binding_of_that_frozen_cluster_to_the_slab_eV": 8.85, "distance_to_its_periodic_image_ang": 6.7, "atoms_from_its_middle_ang": ["Nb 1.25 -0.72 -0.61", "Nb -1.89 -0.36 -0.34", "Nb -0.63 1.82 -0.35", "Nb 1.78 1.76 -0.08", "Nb -0.64 -2.42 -0.08", "Nb 0.13 -0.08 1.45"], "nearest_slab_atoms_ang": ["Ag 2.42 -1.39 -2.93", "Ag 0.82 1.21 -2.75", "Ag -0.64 -1.31 -2.75", "Ag -2.15 1.24 -2.75", "Ag -0.61 3.70 -2.62", "Ag -3.51 -1.32 -2.62", "Ag 3.67 1.15 -2.46", "Ag 0.84 -3.75 -2.46", "Ag -2.04 -3.79 -2.50", "Ag 2.26 3.67 -2.49"]}}, "lone_adatom": {"binding_against_the_free_atom_eV": {"r²SCAN+rVV10": 2.56, "RPBE": 2.15, "PBEsol": 3.09}, "in_r²SCAN+rVV10": {"each_atom's_nearest_in_the_slab_ang": ["Ag 2.78, Ag 2.78, Ag 2.78"], "heights_over_the_clean_slab's_highest_atom_but_H_ang": [2.13], "largest_move_of_a_slab_atom_but_H_ang": 0.08, "bader_charge_e": 0.55, "atoms'_Hirshfeld_moments_muB": [3.5], "moment_of_the_cell_muB": 4.3, "work_function_eV": 3.85}}, "free_atom's_unpaired_electrons": {"r²SCAN+rVV10": 5.0, "RPBE": 5.0, "PBEsol": 5.0}, "bulk_metal_cohesive_energy_eV": {"r²SCAN+rVV10": 6.76, "RPBE": 6.39, "PBEsol": 7.7}, "clean_slab_in_r²SCAN+rVV10": {"work_function_eV": 4.53}, "other_runs": "Those of the lone adatom, the clean slab and the other references are in this pair's record of two atoms, and each smaller cluster's in its own.", "notes_on_the_results": {"doubts": ["The program questioned the state or energy of the free atom in PBEsol (fractionally_occupied_shell)."]}, "run_times": ["search for a cluster's structures on the learned potential PET-MAD-S v1.6.0 (70 atoms): 619 s on 8 vCPUs (AMD EPYC).", "search for a cluster's structures on the learned potential PET-OMat-S v1.0.0 (70 atoms): 221 s on 8 vCPUs (AMD EPYC).", "r²SCAN+rVV10 points of a first look at a cluster (first steps chosen on PET-MAD-S v1.6.0, corrected to them), in the DFT code, 8 runs (70 atoms): 18 to 20 s each on one H100.", "r²SCAN+rVV10 points of a first look at a cluster (first steps chosen on PET-OMat-S v1.0.0, corrected to them), in the DFT code, 6 runs (70 atoms): 16 to 17 s each on one H100.", "r²SCAN+rVV10 points that relax a cluster (first steps chosen on PET-MAD-S v1.6.0, corrected to them), in the DFT code (70 atoms): 41 s on one H100.", "r²SCAN+rVV10 points that relax a cluster (first steps chosen on PET-OMat-S v1.0.0, corrected to them), in the DFT code (70 atoms): 32 s on one H100.", "r²SCAN+rVV10 points that relax a cluster, with the search for lower states (first steps chosen on PET-MAD-S v1.6.0, corrected to them), in the DFT code, 2 runs (70 atoms): 47 to 125 s each on one H100.", "r²SCAN+rVV10 points that relax a cluster, with the search for lower states (first steps chosen on PET-OMat-S v1.0.0, corrected to them), in the DFT code (70 atoms): 113 s on one H100.", "RPBE points that relax a cluster, with the search for lower states (first steps chosen on PET-MAD-S v1.6.0, corrected to them), in the DFT code, 2 runs (70 atoms): 35 to 55 s each on one H100.", "PBEsol points that relax a cluster, with the search for lower states (first steps chosen on PET-MAD-S v1.6.0, corrected to them), in the DFT code, 2 runs (70 atoms): 31 to 51 s each on one H100.", "r²SCAN+rVV10 single points of a cluster lifted off its slab, with the search for lower states, in the DFT code, 2 runs (6 atoms): 15 to 18 s each on one H100."]}